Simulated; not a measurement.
{"formula": "Fr4FeGa3S8", "space_group": "P1", "property": "orbital make-up of the electronic states", "method": {"name": "r²SCAN+rVV10, with Löwdin's projections of the states", "program": "our DFT code", "known_error": "In our tests on 61 crystals, our DFT code and VASP agreed within 0.05 eV on a centre and 1 point on a share nine times in ten, but another choice of orbitals often changes a share by 10 to 60% of itself, and typically moves a centre by 0.1 eV, or by 0.3 for an early metal's d and 0.7 for a metal's p."}, "notes": ["Our DFT code projects the states on free atoms' orbitals, made orthogonal by Löwdin's method, and our own script averages over energy, so counts and shares are approximate.", "A shell's centre is the mean energy of the middle 80% of its filled states, over all its element's atoms, and its marks are the means around their 10% and 90% points. Its count includes its share of the bonds, so a formally empty shell has one too.", "Energies are from the valence-band top, and states are counted down to −12 eV, or −17 for Ga 4s, Ga 4p and S 3p. A shell may have gaps between its marks, so its centre is a mean and needn't be a level. Weight in a distant band can pull a mark far out, and the centre too.", "The shares of the highest filled and the lowest empty state are means over any states that are degenerate with them. Those within 0.3 eV can differ, since a flatter band nearby can outweigh that state.", "The rest of the states lies in shells that aren't named, such as most elements' outer s, or in no orbital, as between the atoms. Most metals' empty p shells aren't projected on, so their neighbours' counts and shares take in part of that weight.", "The values leave out spin–orbit coupling.", "The remaining notes are on the crystal's structure and ground state.", "Nearly all the compounds of Fr from which the hull is built are copies of like elements' compounds, so a missing competing phase is likelier than usual.", "Without a U, the gap in r²SCAN+rVV10 of a compound with moments on an open d shell can be several times too narrow.", "r²SCAN+rVV10 can choose the wrong magnetic order, or give one to a crystal that really has none."], "values": {"filled_shells": {"Fe 3d": {"electrons_per_atom": 6.2, "centre_eV": -3.6, "lower_mark_eV": -4.8, "upper_mark_eV": -1.0}, "Ga 4s": {"electrons_per_atom": 0.9, "centre_eV": -7.31, "lower_mark_eV": -13.1, "upper_mark_eV": -4.5}, "Ga 4p": {"electrons_per_atom": 1.7, "centre_eV": null, "lower_mark_eV": null, "upper_mark_eV": -1.9}, "S 3p": {"electrons_per_atom": 4.8, "centre_eV": -1.79, "lower_mark_eV": -4.6, "upper_mark_eV": -0.5}}, "shares_within_0.3_eV_of_the_valence_band_top_percent": {"S 3p": 82, "Fe 3d": 13, "the rest": 4}, "shares_within_0.3_eV_of_the_conduction_band_bottom_percent": {"Fe 3d": 76, "S 3p": 17, "Ga 4s": 1, "Ga 4p": 1, "the rest": 5}, "shares_of_the_highest_filled_state_percent": {"S 3p": 83, "Fe 3d": 14, "the rest": 3}, "shares_of_the_lowest_empty_state_percent": {"Fe 3d": 83, "S 3p": 10, "Ga 4s": 2, "the rest": 4}}, "structure": {"cell": {"a": 5.867, "b": 7.235, "c": 12.099, "alpha": 86.35, "beta": 82.72, "gamma": 78.46}, "sites": [["Fr", "1a", 0, 0, 0], ["Fr", "1a", 0.1465, 0.0599, 0.3545], ["Fr", "1a", 0.5002, 0.4992, 0.5], ["Fr", "1a", 0.6461, 0.5633, 0.8534], ["Fe", "1a", 0.3248, 0.5259, 0.1755], ["Ga", "1a", 0.3215, 0.0353, 0.6784], ["Ga", "1a", 0.8223, 0.5334, 0.1781], ["Ga", "1a", 0.8242, 0.0277, 0.6758], ["S", "1a", 0.0205, 0.2711, 0.6364], ["S", "1a", 0.0262, 0.5884, 0.3172], ["S", "1a", 0.1206, 0.4711, 0.0364], ["S", "1a", 0.1254, 0.7917, 0.7174], ["S", "1a", 0.5211, 0.7699, 0.1366], ["S", "1a", 0.5253, 0.0916, 0.817], ["S", "1a", 0.6204, 0.9713, 0.5372], ["S", "1a", 0.6261, 0.2897, 0.2175]], "relaxed_in": "r²SCAN+rVV10", "starting_structure": "a guess, made by putting other elements into another crystal's structure, with its cell estimated from like compounds, by learned potentials and a fit to DFT's volumes"}, "ground_state": {"method": "r²SCAN+rVV10", "program": "our DFT code", "energy_above_hull_meV_per_atom": 24, "magnetic_order": "antiferromagnetic"}, "notes_on_the_results": {"notes": ["Part of Ga 4p lies far down, among the s bands, which pull its lower mark down to −12.2 eV, and can pull its centre too, which comes out at −6.09 eV, so neither is given as a value."]}, "run_times": {"this_property": ["Our DFT code, r²SCAN+rVV10 single point with density of states (32 atoms, 3×3×3 k-mesh, 210-point k-mesh for the density of states, spin-polarised): 27 min on 16 vCPUs (Intel Xeon)."]}}